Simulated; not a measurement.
{"property": "local vibrational modes of a defect", "host": "α-Al₂O₃", "formula": "Al2O3", "defect": "C on a site of O paired with Ca on a site of Al", "symbol": "C_O–Ca_Al", "charge": "+1", "space_group_of_the_host": "R-3c", "series": ["Local modes of C on a site of O paired with another defect, in α-Al₂O₃", "Local modes of C_O–Ca_Al in α-Al₂O₃, by charge", "Local modes of C_O–Ca_Al(+1) across hosts"], "method": "Every value is calculated by DFT, and not measured, in the plane-wave PAW program VASP 6.6.1, and is in the meta-GGA r²SCAN unless it's under another method's name. The cell has 190 sites, on the lattice of r²SCAN in our DFT code, with one mean-value k-point, a cutoff of 500 eV and the PAW files Al, C_GW_new, Ca_sv_GW and O_GW_new. Its charge has a uniform background, and its forces no correction for that. Each run began with a rough one in PBEsol, from neutral atoms, whose mismatch in charge can set off a BRMIX warning there. The form and spin that it starts from were the lowest at this charge in HSE06, in a search of many sites, shapes and spins in our DFT code, on an earlier build, in which this charge is stable for some Fermi levels. That leaves out states whose carrier spreads into the host's bands. Such a search misses a lower form in about 4% of cases. r²SCAN relaxed that start, and moved the light atom (C#1) by ±0.02 Å along three axes. The other force constants began as the perfect supercell's in r²SCAN, with guessed springs for new bonds. Those that a local mode needs were then calculated, by further moves along it, until at least 95% of it lay along calculated moves. That analysis is by our own code. To compare methods, r²SCAN, the screened hybrid HSE06 and the GGAs PBEsol and RPBE were each set to relax the defect in a cell of 80 sites with one k-point, and to move it there along the highest of those modes, up to three (only the highest of a degenerate set), allowing for a small change in their shape. All keep that one lattice. Each method's own would change its values. There is no dispersion term, spin–orbit coupling, temperature or zero-point expansion of the lattice.", "lab_check": "For modes of heavier atoms, r²SCAN passed a check against 45 measured lines in semiconductors, with none in an oxide. It found no mode for one. Its harmonic values of the rest were 2.0% off on average and 9% at worst, and its changes between defects in one host were 8% off, with the right sign in 269 of the 270 that were over 3%. HSE06 was about 2% off, and PBEsol and RPBE 3 to 4% too low. Over both H and heavier atoms, 45 isotope shifts were 4.6% off. Most of the measured lines were read in abstracts, reviews and tables, and no mode in a gap of the host's bands was among them.", "known_error": "Most defects' modes in such crystals differ by under 3% between this cell and a smaller one. But among those for which the smaller was given up, as here, they differed by up to 15%, and no cell larger than this one was tried. Harder PAW files at 950 eV changed 115 defects' modes by 0.5% on average and 7% at most. Moving every atom changed three defects' by at most 0.2%. A mode near a band's edge can count as local in one cell and not in another, and one can be missed if it's weakly localised, above all in a gap, or if it lies mostly on a displaced neighbour. Under 1,000 cm⁻¹ HSE06's values, which come from its forces, are now and then rough. ", "definitions": "A local mode here lies outside the perfect crystal's phonon bands (over 1% above their top, or in a gap and 2.5% clear of them), and has at least 30% of its kinetic energy on the light atoms and their neighbours. The defect's other atoms may have modes of their own, which are given apart, and only where they were calculated and lie over 2% above the bands. The point group is that of the atoms within about 3 Å of the defect, to 0.05 Å. Modes that it makes degenerate are given as one, at their mean, since the cell's shape and its k-points can split them, and can lower the point group too. Wavenumbers are harmonic unless they're called anharmonic, and are for each element's commonest isotope. Whether a mode shows in infrared absorption or Raman scattering isn't calculated. A light atom's force constants and own wavenumbers are with every other atom held, along its three principal axes, and aren't lines of a spectrum. Its quartiles are those of the wavenumbers among which its kinetic energy along that axis is shared once all atoms move. Inside the host's bands these are rough, since they rest mostly on the perfect crystal's force constants, and are no sharp lines. A small v is a vacancy.", "notes": ["A smaller cell, of 80 sites, was tried first and given up. A light atom's bond came out 1.2% off the search's."], "structure_in_r²SCAN": {"shape": "One Ca lies 0.49 Å from a 6-fold site of Al, with 5 O at 2.11 to 2.53 Å and 1 C at 2.46 Å. One C lies between the sites, with 2 O at 1.50 to 1.56 Å, 2 Al at 1.92 to 1.93 Å and 1 Ca at 2.46 Å. A 4-fold site of O is empty, 1.41 Å from the Ca and 1.41 Å from the C. Those two atoms are 2.46 Å apart.", "point_group": "C1", "atoms_Å": {"C#1": "0.000 0.000 0.000", "O#2": "0.630 -1.365 -0.032", "O#3": "-1.550 -0.085 -0.103", "Al#4": "-0.027 0.013 -1.917", "Al#5": "-0.048 -0.014 1.926", "Ca#6": "0.059 2.425 0.419"}, "largest_force_left_eV/Å": 0.007}, "electrons_in_r²SCAN": {"net_spin_μB": 0, "least_gap_within_one_spin_at_the_k_point_eV": 4.05, "energies_of_other_net_spins_above_it_unrelaxed_with_80_sites_and_one_k_point_eV": {"2 μB": 3.62}}, "top_of_the_host's_phonon_bands_in_r²SCAN": "877 cm⁻¹, from the force constants of a perfect cell of 190 sites. Those lack the long-range field of the longest longitudinal optical waves, which may lie higher, or in a gap. Without that field a gap among the optical bands can also close, and a mode in it then isn't listed.", "local_modes": [{"r²SCAN_wavenumber_cm⁻¹": 965, "degeneracy": 1, "lies": "10% above the host's phonon bands", "shares_of_its_kinetic_energy": {"C#1": 0.71, "O#2": 0.08, "Al#5": 0.06, "Al#4": 0.06, "O#3": 0.04}, "moves_for_a_longest_of_1": {"C#1": "-0.14 -0.40 -0.90", "O#2": "0.00 0.29 0.04", "O#3": "0.18 0.11 -0.04", "Al#4": "0.00 -0.03 0.18", "Al#5": "-0.02 -0.04 0.19"}, "changes_of_bonds_with_those_moves": {"C#1–O#2": -0.59, "C#1–O#3": -0.4, "C#1–Al#4": -1.09, "C#1–Al#5": 1.09, "C#1–Ca#6": 0.58}, "direction_of_C#1's_move": "25° from the c axis", "isotopes_in_r²SCAN": [{"change": "¹³C in place of ¹²C at C#1", "wavenumber_cm⁻¹": 940, "shift_cm⁻¹": -24.8}], "by_method_with_80_sites_and_one_k_point_cm⁻¹": {"r²SCAN": 974, "HSE06": 964, "PBEsol": 961, "RPBE": 963}, "methods'_range_as_%_of_their_mean": 1.3}, {"r²SCAN_wavenumber_cm⁻¹": 938, "degeneracy": 1, "lies": "7% above the host's phonon bands", "shares_of_its_kinetic_energy": {"C#1": 0.48, "O#2": 0.22, "O#3": 0.05, "Al#4": 0.05, "Al#5": 0.03}, "moves_for_a_longest_of_1": {"C#1": "0.08 0.77 -0.64", "O#2": "0.04 -0.57 -0.10", "O#3": "-0.18 -0.21 0.04", "Al#4": "0.01 0.12 0.17", "Al#5": "-0.01 0.11 0.13"}, "changes_of_bonds_with_those_moves": {"C#1–O#2": 1.18, "C#1–O#3": 0.27, "C#1–Al#4": -0.81, "C#1–Al#5": 0.77, "C#1–Ca#6": -0.69}, "direction_of_C#1's_move": "50° from the c axis", "isotopes_in_r²SCAN": [{"change": "¹³C in place of ¹²C at C#1", "wavenumber_cm⁻¹": 919, "shift_cm⁻¹": -18.1}, {"change": "¹⁸O in place of ¹⁶O at O#2", "wavenumber_cm⁻¹": 926, "shift_cm⁻¹": -11.7}], "by_method_with_80_sites_and_one_k_point_cm⁻¹": {"r²SCAN": 963, "HSE06": 993, "PBEsol": 933, "RPBE": 946}, "methods'_range_as_%_of_their_mean": 6.3}], "light_atoms_in_r²SCAN": [{"atom": "C#1", "neighbours_Å": {"O#2": 1.503, "O#3": 1.556, "Al#4": 1.918, "Al#5": 1.926, "Ca#6": 2.462}, "principal_axes": [{"axis": "0.08 0.08 0.99", "force_constant_eV/Å²": 33.7, "own_wavenumber_cm⁻¹": 873, "quartiles_cm⁻¹": [940, 960, 960]}, {"axis": "0.14 0.99 -0.09", "force_constant_eV/Å²": 24.7, "own_wavenumber_cm⁻¹": 748, "quartiles_cm⁻¹": [480, 840, 940]}, {"axis": "0.99 -0.15 -0.07", "force_constant_eV/Å²": 13.3, "own_wavenumber_cm⁻¹": 548, "quartiles_cm⁻¹": [340, 510, 710]}]}], "bonds_by_method_with_80_sites_and_one_k_point_Å": {"mean from C#1 to O#2 and O#3": {"r²SCAN": 1.533, "HSE06": 1.511, "PBEsol": 1.517, "RPBE": 1.531}}, "host_crystal": {"primitive_cell_Å": ["-4.7596 0.0000 0.0000", "2.3798 -4.1219 0.0000", "-2.3798 1.3740 4.3321"], "supercell_matrices": {"190 sites": [[-2, -3, -1], [0, 2, -1], [3, 0, -1]], "80 sites": [[-2, -2, 0], [-2, 0, 0], [0, 0, -2]]}}, "run_times": ["r²SCAN relaxation, force constants and local modes, in VASP, in the small cell (80 atoms): 1,415 s on 16 vCPUs (AMD EPYC).", "r²SCAN relaxation, force constants and local modes, in VASP, in the main cell (190 atoms): 4,506 s on 16 vCPUs (AMD EPYC).", "r²SCAN relaxation and displacements, in VASP, in the small cell (80 atoms): 1,122 s on 16 vCPUs (AMD EPYC).", "HSE06 relaxation and displacements, in VASP, in the small cell (80 atoms): 2,302 s on 16 vCPUs (Intel Xeon).", "PBEsol relaxation and displacements, in VASP, in the small cell (80 atoms): 284 s on 16 vCPUs (Intel Xeon).", "RPBE relaxation and displacements, in VASP, in the small cell (80 atoms): 293 s on 16 vCPUs (AMD EPYC).", "r²SCAN single point at another spin, in VASP, in the small cell (80 atoms): 121 s on 16 vCPUs (AMD EPYC)."]}